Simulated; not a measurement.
{"step": "I2* → 2 I*", "face": "tetragonal MoSi₂(112)", "method": "r²SCAN+rVV10 single points in two plane-wave PAW programs, our DFT code and VASP 6.6.1 (at 600 eV, mostly on its GW or hard potentials, with real-space projectors and from a rough start in RPBE), on a saddle and the minima on its two sides, as rev-vdW-DF2 made them from a learned potential's path. They share the slab of 84 atoms, the k-mesh and the smearing. Both values are without spin, so that they can be compared. rev-vdW-DF2 found no moment at the saddle, though r²SCAN may have a lower, magnetic state. The minima needn't be the lowest states of the reactants and products, and a star marks what is adsorbed. This tests the programs, and says nothing of the functional's own error.", "bonded": {"before": "I to 1 Si", "top": "I to 1 Si", "after": "I to 1 Si (×2)"}, "top_above_the_minimum_before_it_eV": {"our DFT code": 0.049, "VASP": 0.046, "difference": "0.003 eV, of values near zero"}, "top_above_the_minimum_after_it_eV": {"our DFT code": 2.066, "VASP": 2.065, "difference": "0.001 eV, 0.0% of their mean size"}, "run_times": ["r²SCAN+rVV10 single point on a slab in our DFT code, with a search for lower electronic states, 3 runs (86 atoms): 97 to 202 s each on 16 vCPUs (AMD EPYC)."]}